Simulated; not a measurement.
{"series": "Paramagnetic pairs with N on a site of O in bixbyite Y₂O₃, at the charge +3", "what_changes": "its partner (a small v is a vacancy)", "about": "These values are gathered from the members' own records, and the series may have further members that aren't given here. A pair of members is compared in the methods that have both. The methods disagree on it if two put it in opposite orders, each by more than any stated margin, and it's otherwise too close to tell if one is within that margin. Signs are counted likewise. A percentage is null where the mean size is within the margin. Agreement between methods doesn't show that they're right.", "quantities": [{"quantity": "the principal hyperfine coupling of ¹⁷O, for the shell and along the axis where it's largest in HSE06, in MHz", "methods_and_checks": ["These are calculated by DFT in VASP, in HSE06, a dielectric-dependent PBE0, r²SCAN and PBEsol, all at HSE06's static structure, with no spin–orbit coupling. Even in the hybrids, a small isotropic part can be off by tens of per cent or more for that reason, as each record's tests on radicals show. Each cell has one k-point. For the same spin density a coupling goes as 1/S. Against measured couplings, HSE06's median error in size was 7% for nuclei other than transition-metal guests' own, which passed our check, and 39% for those, which missed it: d³ and d⁵ ions were too small, and the d⁷ and d⁸ ions of Co, Ni and Cu too large."], "members": [{"member": "Ca_Y, S = 1/2", "note": "on site 1 of Y's 2 kinds (6 O at a mean 2.28 Å in the crystal)", "HSE06": -78.9, "DD-PBE0": -79.4, "r²SCAN": -87.2, "PBEsol": -66.4}, {"member": "Ge_Y, S = 1/2", "note": "on site 2 of Y's 2 kinds (6 O at a mean 2.28 Å in the crystal)", "HSE06": -107.0, "DD-PBE0": -108.0, "r²SCAN": -121.0, "PBEsol": -94.0}, {"member": "N_O, S = 1/2", "HSE06": -8.73, "DD-PBE0": -8.7, "r²SCAN": -10.4, "PBEsol": -9.23}, {"member": "Si_Y, S = 1/2", "note": "on site 2 of Y's 2 kinds (6 O at a mean 2.28 Å in the crystal)", "HSE06": -90.6, "DD-PBE0": -91.1, "r²SCAN": -101.0, "PBEsol": -79.1}], "agreement": {"margin": 1.0, "all methods": {"on_each_member's_sign": {"agree": 4, "disagree": 0}, "on_each_pair's_order": {"agree": 6, "disagree": 0}}, "DD-PBE0 against HSE06": {"on_each_member's_sign": {"agree": 4, "disagree": 0}, "on_each_pair's_order": {"agree": 6, "disagree": 0}, "mean_difference": -0.492, "mean_absolute_difference_as_percent_of_the_mean_size": 0.7, "mean_absolute_difference_in_changes_between_members_as_percent_of_their_mean_size": 1.0}, "r²SCAN against HSE06": {"on_each_member's_sign": {"agree": 4, "disagree": 0}, "on_each_pair's_order": {"agree": 6, "disagree": 0}, "mean_difference": -8.59, "mean_absolute_difference_as_percent_of_the_mean_size": 12.0, "mean_absolute_difference_in_changes_between_members_as_percent_of_their_mean_size": 12.8}, "PBEsol against HSE06": {"on_each_member's_sign": {"agree": 4, "disagree": 0}, "on_each_pair's_order": {"agree": 6, "disagree": 0}, "mean_difference": 9.12, "mean_absolute_difference_as_percent_of_the_mean_size": 13.1, "mean_absolute_difference_in_changes_between_members_as_percent_of_their_mean_size": 13.5}}}, {"quantity": "the principal hyperfine coupling of ⁸⁹Y, for the shell and along the axis where it's largest in HSE06, in MHz", "methods_and_checks": ["These are calculated by DFT in VASP, in HSE06, a dielectric-dependent PBE0, r²SCAN and PBEsol, all at HSE06's static structure, with no spin–orbit coupling. Even in the hybrids, a small isotropic part can be off by tens of per cent or more for that reason, as each record's tests on radicals show. Each cell has one k-point. For the same spin density a coupling goes as 1/S. Against measured couplings, HSE06's median error in size was 7% for nuclei other than transition-metal guests' own, which passed our check, and 39% for those, which missed it: d³ and d⁵ ions were too small, and the d⁷ and d⁸ ions of Co, Ni and Cu too large."], "members": [{"member": "Ca_Y, S = 1/2", "note": "on site 1 of Y's 2 kinds (6 O at a mean 2.28 Å in the crystal)", "HSE06": -7.81, "DD-PBE0": -7.72, "r²SCAN": -9.39, "PBEsol": -9.87}, {"member": "Ge_Y, S = 1/2", "note": "on site 2 of Y's 2 kinds (6 O at a mean 2.28 Å in the crystal)", "HSE06": -8.56, "DD-PBE0": -8.44, "r²SCAN": -10.1, "PBEsol": -10.4}, {"member": "N_O, S = 1/2", "HSE06": 14.1, "DD-PBE0": 14.2, "r²SCAN": 13.4, "PBEsol": 10.7}, {"member": "Si_Y, S = 1/2", "note": "on site 2 of Y's 2 kinds (6 O at a mean 2.28 Å in the crystal)", "HSE06": -7.63, "DD-PBE0": -7.58, "r²SCAN": -9.07, "PBEsol": -9.41}], "agreement": {"margin": 1.0, "all methods": {"on_each_member's_sign": {"agree": 4, "disagree": 0}, "on_each_pair's_order": {"agree": 3, "disagree": 0, "too_close_to_tell": 3}}, "DD-PBE0 against HSE06": {"on_each_member's_sign": {"agree": 4, "disagree": 0}, "on_each_pair's_order": {"agree": 3, "disagree": 0, "too_close_to_tell": 3}, "mean_difference": 0.09, "mean_absolute_difference_as_percent_of_the_mean_size": 0.9, "mean_absolute_difference_in_changes_between_members_as_percent_of_their_mean_size": 0.3}, "r²SCAN against HSE06": {"on_each_member's_sign": {"agree": 4, "disagree": 0}, "on_each_pair's_order": {"agree": 3, "disagree": 0, "too_close_to_tell": 3}, "mean_difference": -1.31, "mean_absolute_difference_as_percent_of_the_mean_size": 13.8, "mean_absolute_difference_in_changes_between_members_as_percent_of_their_mean_size": 4.0}, "PBEsol against HSE06": {"on_each_member's_sign": {"agree": 4, "disagree": 0}, "on_each_pair's_order": {"agree": 3, "disagree": 0, "too_close_to_tell": 3}, "mean_difference": -2.27, "mean_absolute_difference_as_percent_of_the_mean_size": 23.8, "mean_absolute_difference_in_changes_between_members_as_percent_of_their_mean_size": 7.5}}}]}